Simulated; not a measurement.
{"material": "P6/mmm YGa₂(10-11) on P4₂/mnm SnO₂(100)", "family": "metals on semiconductors and insulators", "design": {"substrate": "SnO2", "film": "YGa2", "fit": 1}, "method": "One abrupt interface between two stoichiometric slabs in vacuum, at 0 K, with the film strained to the substrate. Indices are on the axes of each space group's standard setting. Each crystal was relaxed beforehand in r²SCAN+rVV10 in VASP. The learned potential PET-MAD ranked its faces and endings, and with D3 chose the arrangement, and but for magnetic metals and some other magnets set the film's thinning and inner displacements and each slab's far face, which DFT holds as they are. r²SCAN+rVV10 in our DFT code (PAW, 480 eV, dipole correction) relaxed up to 6 Å on each side of the interface, and the same atoms of each slab alone, for up to three pairs of endings. The values are those of the pair with the highest work of separation less the cost of its two cuts, which is the potential's less what the bare slabs gain in DFT. Band edges are those of the unstrained bulk crystals in HSE06, plus any spin–orbit shift from r²SCAN in VASP, lined up by the atoms' potentials in each slab's middle, and followed to the interface along any field there.", "check_against_measurements": {"summary": "The barriers were compared with published measurements on 249 pairs, whatever face was measured and with a pair's two barriers related by its measured gap, and were 0.45 eV off for electrons and 0.53 for holes (root mean square), with the largest misses on wide gaps. Their differences between two substrates under one metal beat predicting none, though for electrons only narrowly without the gaps of over 5 eV, but those between two metals on one substrate didn't: they were 0.44 eV off against 0.38, though 70% of those measured at 0.2 eV or more had the right sign. The works were compared with those of 62 pairs, mostly from liquid drops on ceramics or glass and then raised by 28% (the median by which the solid metals' calculated surface energies exceed their liquids' measured surface tensions), and were 0.76 J/m² too high on average, most of all on nitrides, SiC and diamond, and their differences were worse than predicting none (1.04 against 0.54 J/m²). The dipole is unchecked. Where two metals' barriers were calculated to differ by 0.65 eV or more, the measured difference was typically a third of that, so a ranking of metals is the calculation's, and may not hold in real contacts. The 25 electron barriers that were calculated at 0.6 eV or less, with 1.5 eV or more for holes, were 0.5 eV too low on average. About a fifth of the library was added after this comparison: most of its magnets, ordered alloys and semimetals, every crystal of over 24 atoms, and those with Pr, Nd or a noble gas. Eleven electron barriers with those metals, seven of them Cr's, were then 0.77 eV off, or 0.43 without Cr on BN, which was 2.2 eV too low. Three more were stopped unfinished.", "properties": {"electron barrier": {"bar": "missed, with an error in a change of substrate of 0.63 eV, against a bar of 0.40 and 1.31 for predicting no change", "least_change_taken_as_resolved": "0.65 eV"}, "hole barrier": {"bar": "missed, with an error in a change of substrate of 0.80 eV, against a bar of 0.40 and 1.71 for predicting no change", "least_change_taken_as_resolved": "0.8 eV"}}, "failed": {"a barrier's change between two metals on one substrate": "an error of 0.44 eV, against a bar of 0.40 and 0.38 for predicting no change", "work of separation": "an error in a change of 1.04 J/m², against a bar of 0.45 and 0.54 for predicting no change"}}, "known_limit": "Against measurements of liquid metals on crystals with a gap, this method's works of separation did worse than predicting no change. They are those of ideal, clean faces, and can be many times the measured ones, above all on diamond, SiC and nitrides.", "warnings": ["Nothing tests how far the two crystals would react in time, or whether this interface could be grown. Other faces, endings or oxygen contents can give very different values."], "caution": "Some of these results are doubtful; see the notes after them.", "substrate": {"formula": "SnO2", "space_group": "P4_2/mnm", "lattice_lengths_A": [4.752, 4.752, 3.205], "face": "(100)", "cells_in_the_ending": 1, "outer_planes_before_relaxing": "O, Sn at 0.9 Å, O at 1.8 Å, O at 2.4 Å", "on_the_relaxed_bare_face": "each element's outermost atom lies at a depth of 0.0 Å for O and 1.0 Å for Sn", "hse06_gap_eV": 2.85, "r2scan_rvv10_gap_without_spin_orbit_coupling_eV": 1.75, "spin_orbit_coupling_included": true, "bare_ionisation_energy_eV": 9.29, "bare_electron_affinity_eV": 6.43}, "film": {"formula": "YGa2", "space_group": "P6/mmm", "lattice_lengths_A": [4.164, 4.164, 4.111], "face": "(10-11)", "cells_in_the_ending": 1, "outer_planes_before_relaxing": "Ga, Y at 0.5 Å, Ga at 0.9 Å, Ga at 2.7 Å", "on_the_relaxed_bare_face": "each element's outermost atom lies at a depth of 0.0 Å for Ga and 0.4 Å for Y", "note": "The lattice lengths are the unstrained crystal's, and the bare levels the strained film's.", "bare_work_function_eV": 4.17}, "fit": "4 cells of YGa₂(10-11) on 6 of SnO₂(100), with [2-1-1-3] along [01-1], in 91.4 Å² and 204 atoms; the film is strained by +3.2% and −2.8% in the plane and −0.2% along its normal", "values": {"electron_barrier_eV": -0.5, "hole_barrier_eV": 3.35, "work_of_separation_J_per_m2": 2.31, "shortest_distance_across_A": 1.88, "interface_dipole_eV": -1.77}, "standard_errors": {"electron_barrier_eV": 0.5, "hole_barrier_eV": 0.5, "interface_dipole_eV": 0.5}, "definitions": {"electron_barrier_eV": "The substrate's conduction edge less the Fermi level.", "hole_barrier_eV": "The Fermi level less the substrate's valence edge.", "work_of_separation_J_per_m2": "The energy to part the interface into two relaxed slabs, with the film still strained.", "shortest_distance_across_A": "The shortest distance between an atom of the substrate and one of the film.", "interface_dipole_eV": "How far joining raises the film's levels against the substrate's, from where a common vacuum level puts them.", "standard_errors": "Rough allowances for tied endings, a field in a slab, charge in r²SCAN's bands or a semimetal's gap on the k-mesh. They aren't statistical, and leave out the method's own error."}, "search": ["the learned potential PET-MAD, with D3's dispersion, relaxed 32 placings, and has a work of separation of 2.32 J/m² for this one", "SnO₂ ends, before relaxing and in one cell of its face, in O, Sn at 0.9 Å, O at 1.8 Å, O at 2.4 Å", "YGa₂ ends, before relaxing and in one cell of its face, in Ga, Y at 0.5 Å, Ga at 0.9 Å, Ga at 2.7 Å"], "other_endings": [], "bonding": "shortest distance across 1.88 Å (Ga–O, the film's atom first); contacts within 1.17 times their covalent radii and 0.7 Å of both atoms' shortest: Ga–O 3.3 per nm² at 1.88–2.03 Å, Y–O 8.8 per nm² at 2.09–2.49 Å, Ga–Sn 1.1 per nm² at 2.77 Å", "structure": {"cell_A": [[3.205, 4.752, 0.0], [-12.819, 9.504, 0.0], [0.0, 0.0, 44.8]], "symbols": "O Sn O O Sn O O Sn O O Sn O O Sn O O Sn O O Sn O O Sn O O Sn O O Sn O O Sn O O Sn O O Sn O O Sn O O Sn O O Sn O O Sn O O Sn O O Sn O O Sn O O Sn O O Sn O O Sn O O Sn O O Sn O O Sn O O Sn O O Sn O O Sn O O Sn O O Sn O O Sn O O Sn O O Sn O O Sn O O Sn O O Sn O O Sn O O Sn O O Sn O O Sn O O Sn O O Sn O O Sn O O Sn O O Sn O O Sn O O Sn O Ga Y Ga Ga Y Ga Ga Y Ga Ga Y Ga Ga Y Ga Ga Y Ga Ga Y Ga Ga Y Ga Ga Y Ga Ga Y Ga Ga Y Ga Ga Y Ga Ga Y Ga Ga Y Ga Ga Y Ga Ga Y Ga Ga Y Ga Ga Y Ga Ga Y Ga Ga Y Ga", "substrate_atoms": 144, "positions_from_the_learned_potential_A": [[-9.62, 11.23, 6.52], [-8.01, 11.83, 7.56], [-9.61, 12.93, 8.42], [-8.01, 10.48, 9.08], [-9.62, 9.51, 9.96], [-11.22, 8.57, 10.87], [-9.61, 10.95, 11.42], [-8.01, 11.88, 12.33], [-9.61, 12.8, 13.26], [-8.01, 10.43, 13.78], [-9.61, 9.5, 14.71], [-11.22, 8.58, 15.63], [-9.61, 10.96, 16.16], [-8.01, 11.88, 17.08], [-9.61, 12.8, 18.01], [-8.01, 10.43, 18.54], [-9.61, 9.5, 19.46], [-11.21, 8.61, 20.42], [-9.62, 10.97, 20.92], [-8.05, 11.92, 21.85], [-9.67, 12.9, 22.7], [-8.19, 10.5, 23.35], [-9.61, 9.32, 24.43], [-8.3, 13.11, 25.04], [-6.41, 6.48, 6.52], [-4.81, 7.07, 7.56], [-6.41, 8.18, 8.42], [-4.81, 5.72, 9.08], [-6.41, 4.76, 9.96], [-4.81, 8.57, 10.87], [-6.41, 6.2, 11.42], [-4.81, 7.13, 12.33], [-6.41, 8.05, 13.26], [-4.81, 5.68, 13.78], [-6.41, 4.75, 14.71], [-4.81, 8.58, 15.63], [-6.41, 6.2, 16.16], [-4.81, 7.13, 17.08], [-6.41, 8.05, 18.01], [-4.81, 5.68, 18.54], [-6.41, 4.75, 19.46], [-4.8, 8.61, 20.41], [-6.43, 6.22, 20.88], [-4.78, 7.09, 21.74], [-6.36, 8.01, 22.7], [-4.82, 5.67, 23.2], [-6.36, 4.78, 24.18], [-6.03, 10.16, 25.74], [-6.41, 11.23, 6.52], [-8.01, 7.07, 7.56], [-9.61, 8.18, 8.42], [-4.81, 10.48, 9.08], [-6.41, 9.51, 9.96], [-8.01, 8.57, 10.87], [-6.41, 10.95, 11.42], [-8.01, 7.13, 12.33], [-9.61, 8.05, 13.26], [-4.81, 10.43, 13.78], [-6.41, 9.5, 14.71], [-8.01, 8.58, 15.63], [-6.41, 10.96, 16.16], [-8.01, 7.13, 17.08], [-9.61, 8.05, 18.01], [-4.81, 10.43, 18.54], [-6.41, 9.5, 19.46], [-8.03, 8.61, 20.42], [-6.45, 10.9, 21.01], [-8.02, 7.13, 21.8], [-9.63, 7.98, 22.86], [-4.77, 10.37, 23.22], [-6.51, 9.6, 23.88], [-7.79, 8.38, 24.97], [-3.21, 6.48, 6.52], [-1.6, 7.07, 7.56], [-3.2, 8.18, 8.42], [-1.6, 5.72, 9.08], [-3.21, 4.76, 9.96], [-4.81, 3.82, 10.87], [-3.2, 6.2, 11.42], [-1.6, 7.13, 12.33], [-3.2, 8.05, 13.26], [-1.6, 5.68, 13.78], [-3.2, 4.75, 14.71], [-4.81, 3.83, 15.63], [-3.2, 6.2, 16.16], [-1.6, 7.13, 17.08], [-3.2, 8.05, 18.01], [-1.6, 5.68, 18.54], [-3.2, 4.75, 19.46], [-4.81, 3.87, 20.44], [-3.14, 6.2, 20.93], [-1.57, 7.14, 21.87], [-3.21, 7.96, 22.85], [-1.5, 5.68, 23.42], [-3.16, 4.87, 24.28], [-1.12, 7.67, 26.21], [-0.0, 1.73, 6.52], [-11.22, 11.83, 7.56], [0.0, 3.43, 8.42], [-11.22, 10.48, 9.08], [-0.0, 0.01, 9.96], [1.6, 3.82, 10.87], [0.0, 1.45, 11.42], [1.6, 2.38, 12.33], [0.0, 3.3, 13.26], [-11.22, 10.43, 13.78], [0.0, 0.0, 14.71], [1.6, 3.83, 15.63], [-0.0, 1.45, 16.16], [1.6, 2.38, 17.08], [0.0, 3.3, 18.01], [-11.22, 10.43, 18.54], [0.0, 0.0, 19.46], [1.59, 3.83, 20.39], [-0.01, 1.39, 21.02], [-11.21, 11.88, 21.8], [0.04, 3.2, 22.87], [-11.06, 10.55, 23.44], [0.07, 0.18, 24.02], [-0.39, 0.69, 25.99], [-0.0, 6.48, 6.52], [-1.6, 2.32, 7.56], [-3.2, 3.43, 8.42], [1.6, 5.72, 9.08], [-0.0, 4.76, 9.96], [-1.6, 3.82, 10.87], [0.0, 6.2, 11.42], [-1.6, 2.38, 12.33], [-3.2, 3.3, 13.26], [1.6, 5.68, 13.78], [-0.0, 4.75, 14.71], [-1.6, 3.83, 15.63], [0.0, 6.2, 16.16], [-1.6, 2.38, 17.08], [-3.2, 3.3, 18.01], [1.6, 5.68, 18.54], [-0.0, 4.75, 19.46], [-1.59, 3.84, 20.44], [0.01, 6.2, 20.97], [-1.63, 2.4, 21.88], [-3.23, 3.36, 22.83], [1.55, 5.71, 23.4], [-0.04, 4.54, 24.39], [-1.74, 3.51, 25.09], [-1.54, 4.93, 38.28], [-4.36, 5.62, 37.88], [-1.82, 7.33, 37.62], [-3.68, 3.49, 35.71], [-1.1, 5.22, 35.21], [-4.19, 5.73, 34.79], [-2.85, 6.64, 33.0], [-3.54, 3.58, 32.56], [-1.02, 5.28, 32.12], [0.21, 6.08, 30.14], [-2.81, 6.7, 30.0], [-3.29, 3.69, 29.48], [-1.53, 4.92, 28.13], [-2.27, 2.12, 26.55], [-2.62, 6.61, 26.69], [-3.94, 8.49, 38.28], [-6.77, 9.19, 37.88], [-7.43, 6.15, 37.62], [-6.08, 7.05, 35.71], [-3.5, 8.79, 35.21], [-6.6, 9.3, 34.79], [-5.25, 10.2, 33.0], [-5.94, 7.15, 32.56], [-3.42, 8.84, 32.12], [-5.27, 4.93, 30.27], [-5.17, 10.14, 29.93], [-5.75, 7.21, 29.5], [-4.25, 8.17, 27.82], [-4.97, 4.83, 27.11], [-7.76, 5.87, 26.87], [-9.55, 7.31, 38.28], [-9.17, 12.75, 37.88], [-9.83, 9.71, 37.62], [-8.49, 10.62, 35.71], [-9.11, 7.6, 35.21], [-9.0, 12.86, 34.79], [-10.86, 9.01, 33.0], [-8.35, 10.71, 32.56], [-9.03, 7.66, 32.12], [-7.8, 8.51, 30.18], [-10.88, 9.19, 29.94], [-8.26, 10.84, 29.17], [-9.53, 7.39, 28.13], [-7.14, 8.77, 27.0], [-9.9, 9.81, 27.12], [0.86, 1.37, 38.28], [-1.96, 2.06, 37.88], [0.59, 3.77, 37.62], [1.93, 4.68, 35.71], [-11.51, 11.16, 35.21], [-1.79, 2.17, 34.79], [-0.45, 3.07, 33.0], [2.07, 4.77, 32.56], [-11.44, 11.22, 32.12], [-10.04, 12.21, 30.35], [-0.42, 2.99, 29.98], [2.18, 4.86, 29.17], [0.73, 1.41, 27.53], [-9.35, 12.77, 26.84], [0.52, 3.86, 27.21]], "relaxed_positions_A": [[-9.62, 11.23, 6.52], [-8.01, 11.83, 7.56], [-9.61, 12.93, 8.42], [-8.01, 10.48, 9.08], [-9.62, 9.51, 9.96], [-11.22, 8.57, 10.87], [-9.61, 10.95, 11.42], [-8.01, 11.88, 12.33], [-9.61, 12.8, 13.26], [-8.01, 10.43, 13.78], [-9.61, 9.5, 14.71], [-11.22, 8.58, 15.63], [-9.61, 10.96, 16.16], [-8.01, 11.88, 17.08], [-9.61, 12.8, 18.01], [-8.01, 10.43, 18.54], [-9.61, 9.5, 19.46], [-11.21, 8.59, 20.4], [-9.62, 10.97, 20.91], [-8.05, 11.92, 21.86], [-9.66, 12.91, 22.69], [-8.16, 10.5, 23.34], [-9.62, 9.32, 24.47], [-8.33, 13.08, 25.06], [-6.41, 6.48, 6.52], [-4.81, 7.07, 7.56], [-6.41, 8.18, 8.42], [-4.81, 5.72, 9.08], [-6.41, 4.76, 9.96], [-4.81, 8.57, 10.87], [-6.41, 6.2, 11.42], [-4.81, 7.13, 12.33], [-6.41, 8.05, 13.26], [-4.81, 5.68, 13.78], [-6.41, 4.75, 14.71], [-4.81, 8.58, 15.63], [-6.41, 6.2, 16.16], [-4.81, 7.13, 17.08], [-6.41, 8.05, 18.01], [-4.81, 5.68, 18.54], [-6.41, 4.75, 19.46], [-4.8, 8.59, 20.38], [-6.43, 6.22, 20.88], [-4.78, 7.09, 21.75], [-6.37, 8.03, 22.67], [-4.83, 5.7, 23.22], [-6.37, 4.79, 24.19], [-6.01, 10.1, 25.76], [-6.41, 11.23, 6.52], [-8.01, 7.07, 7.56], [-9.61, 8.18, 8.42], [-4.81, 10.48, 9.08], [-6.41, 9.51, 9.96], [-8.01, 8.57, 10.87], [-6.41, 10.95, 11.42], [-8.01, 7.13, 12.33], [-9.61, 8.05, 13.26], [-4.81, 10.43, 13.78], [-6.41, 9.5, 14.71], [-8.01, 8.58, 15.63], [-6.41, 10.96, 16.16], [-8.01, 7.13, 17.08], [-9.61, 8.05, 18.01], [-4.81, 10.43, 18.54], [-6.41, 9.5, 19.46], [-8.03, 8.59, 20.4], [-6.44, 10.92, 20.98], [-8.03, 7.13, 21.81], [-9.63, 8.01, 22.84], [-4.79, 10.38, 23.23], [-6.52, 9.58, 23.91], [-7.8, 8.36, 24.97], [-3.21, 6.48, 6.52], [-1.6, 7.07, 7.56], [-3.2, 8.18, 8.42], [-1.6, 5.72, 9.08], [-3.21, 4.76, 9.96], [-4.81, 3.82, 10.87], [-3.2, 6.2, 11.42], [-1.6, 7.13, 12.33], [-3.2, 8.05, 13.26], [-1.6, 5.68, 13.78], [-3.2, 4.75, 14.71], [-4.81, 3.83, 15.63], [-3.2, 6.2, 16.16], [-1.6, 7.13, 17.08], [-3.2, 8.05, 18.01], [-1.6, 5.68, 18.54], [-3.2, 4.75, 19.46], [-4.81, 3.85, 20.42], [-3.15, 6.2, 20.91], [-1.58, 7.13, 21.88], [-3.22, 8.0, 22.81], [-1.56, 5.69, 23.41], [-3.19, 4.82, 24.31], [-1.05, 7.68, 26.29], [-0.0, 1.73, 6.52], [-11.22, 11.83, 7.56], [0.0, 3.43, 8.42], [-11.22, 10.48, 9.08], [-0.0, 0.01, 9.96], [1.6, 3.82, 10.87], [0.0, 1.45, 11.42], [1.6, 2.38, 12.33], [0.0, 3.3, 13.26], [-11.22, 10.43, 13.78], [0.0, 0.0, 14.71], [1.6, 3.83, 15.63], [0.0, 1.45, 16.16], [1.6, 2.38, 17.08], [0.0, 3.3, 18.01], [-11.22, 10.43, 18.54], [0.0, 0.0, 19.46], [1.59, 3.82, 20.37], [-0.01, 1.42, 20.97], [-11.22, 11.88, 21.81], [0.03, 3.26, 22.81], [-11.1, 10.55, 23.43], [0.07, 0.16, 24.06], [-0.37, 0.72, 26.01], [-0.0, 6.48, 6.52], [-1.6, 2.32, 7.56], [-3.2, 3.43, 8.42], [1.6, 5.72, 9.08], [-0.0, 4.76, 9.96], [-1.6, 3.82, 10.87], [0.0, 6.2, 11.42], [-1.6, 2.38, 12.33], [-3.2, 3.3, 13.26], [1.6, 5.68, 13.78], [0.0, 4.75, 14.71], [-1.6, 3.83, 15.63], [0.0, 6.2, 16.16], [-1.6, 2.38, 17.08], [-3.2, 3.3, 18.01], [1.6, 5.68, 18.54], [0.0, 4.75, 19.46], [-1.6, 3.83, 20.41], [0.0, 6.2, 20.95], [-1.62, 2.4, 21.88], [-3.24, 3.35, 22.81], [1.6, 5.71, 23.36], [-0.05, 4.59, 24.37], [-1.71, 3.49, 25.06], [-1.51, 4.9, 38.32], [-4.33, 5.6, 37.92], [-1.79, 7.31, 37.66], [-3.65, 3.46, 35.75], [-1.06, 5.2, 35.25], [-4.16, 5.7, 34.84], [-2.82, 6.61, 33.04], [-3.51, 3.55, 32.6], [-0.99, 5.25, 32.16], [0.17, 6.05, 30.09], [-2.81, 6.68, 30.06], [-3.22, 3.71, 29.6], [-1.47, 4.89, 28.15], [-2.21, 2.11, 26.56], [-2.54, 6.63, 26.76], [-3.91, 8.47, 38.32], [-6.73, 9.16, 37.92], [-7.4, 6.12, 37.66], [-6.05, 7.02, 35.75], [-3.47, 8.76, 35.25], [-6.57, 9.27, 34.84], [-5.22, 10.17, 33.04], [-5.91, 7.12, 32.6], [-3.39, 8.82, 32.16], [-5.28, 4.89, 30.26], [-5.13, 10.11, 29.97], [-5.73, 7.16, 29.51], [-4.23, 8.12, 27.82], [-4.94, 4.87, 27.1], [-7.75, 5.79, 26.89], [-9.52, 7.28, 38.32], [-9.14, 12.72, 37.92], [-9.8, 9.68, 37.66], [-8.45, 10.59, 35.75], [-9.08, 7.57, 35.25], [-8.97, 12.83, 34.84], [-10.83, 8.99, 33.04], [-8.31, 10.68, 32.6], [-9.0, 7.63, 32.16], [-7.77, 8.47, 30.19], [-10.87, 9.15, 30.01], [-8.25, 10.8, 29.18], [-9.52, 7.31, 28.13], [-7.1, 8.67, 27.02], [-9.86, 9.74, 27.2], [0.89, 1.34, 38.32], [-1.93, 2.03, 37.92], [0.62, 3.74, 37.66], [1.96, 4.65, 35.75], [-11.48, 11.14, 35.25], [-1.76, 2.14, 34.84], [-0.42, 3.05, 33.04], [2.1, 4.74, 32.6], [-11.41, 11.19, 32.16], [-10.06, 12.16, 30.34], [-0.41, 2.94, 30.08], [2.2, 4.83, 29.25], [0.77, 1.39, 27.56], [-9.36, 12.72, 26.88], [0.62, 3.85, 27.32]], "largest_force_eV_per_A": 0.053}, "notes_on_the_results": {"warnings": ["The Fermi level has reached r²SCAN's own conduction band, whose carriers hold it back, so the barriers are less sure. The edges are read just behind the relaxed atoms.", "A negative barrier's size isn't reliable, since the edges were corrected after the charge had settled, and the k-mesh misses the band's extremum. It means that there is little or no barrier, and that the other is about the gap.", "The joined cell has rearranged, moving an atom of O in SnO₂ by 2.2 Å and an atom of Ga in YGa₂ by 1.4 Å, and another search could end elsewhere.", "The crystals have begun to react or mix, and the values include that. These atoms have lost at least half of their shortest bonds to their own crystal, and are bonded to the other: 3 O of SnO₂ (from Sn to Ga)."]}, "run_times": ["structure search with the learned potential PET-MAD and D3 (204 atoms): 632 s on 16 vCPUs (AMD EPYC).", "r²SCAN+rVV10 potentials and edges of a bulk crystal in our DFT code (6 atoms): 6 s on 16 vCPUs (Intel Xeon).", "HSE06 band edges of a bulk crystal in our DFT code (6 atoms): 5 s on 16 vCPUs (AMD EPYC).", "r²SCAN+rVV10 relaxation of a slab in our DFT code, 3 runs (60 to 204 atoms): 152 to 1,283 s each on 16 vCPUs (Intel Xeon).", "r²SCAN+rVV10 single point of a slab in our DFT code (204 atoms): 229 s on 60 vCPUs (AMD EPYC).", "r²SCAN+rVV10 single point of a slab in our DFT code, 2 runs (60 to 144 atoms): 68 to 207 s each on 16 vCPUs (Intel Xeon)."]}